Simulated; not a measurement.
{"formula": "FrPt2Se3", "space_group": "R-3m", "property": "electric field gradients and quadrupole couplings", "method": {"name": "r²SCAN+rVV10", "program": "dft", "known_error": "In our tests on 74 crystals, 83 quadrupole couplings of various elements lay typically 10% from the measured ones, and within 25% four times in five, though small ones can be far off."}, "notes": ["The gradients are for atoms at rest. Vzz is the tensor's principal value of largest size. A site's number counts its element's sites in the structure's order.", "Spin–orbit coupling is left out, which can move the gradients at and beside Pt. In our tests it moved some heavy elements' by next to nothing, and Bi's in Bi₂Se₃ by over half.", "We haven't compared a gradient at Fr with measurement, so the known error doesn't cover it.", "The remaining notes are on the crystal's structure and ground state.", "Nearly all the compounds of Fr from which the hull is built are copies of like elements' compounds, so a missing competing phase is likelier than usual.", "The gap in r²SCAN+rVV10 is typically 20 to 30% too narrow, by our tests.", "With spin–orbit coupling a gap in r²SCAN+rVV10 is usually too narrow, so it needn't be nearer the real one than the gap without."], "caution": "Some of these results are doubtful; see the notes after them.", "structure": {"cell": {"a": 7.403, "c": 21.674}, "sites": [["Fr", "6c", 0, 0, 0.1999], ["Pt", "3a", 0, 0, 0], ["Pt", "9e", 0.5, 0, 0], ["Se", "18h", 0.1625, 0.8375, 0.6089]], "relaxed_in": "r²SCAN+rVV10", "starting_structure": "a guess, made by putting other elements into another crystal's structure, with its cell estimated from like compounds, by learned potentials and a fit to DFT's volumes"}, "values": {"sites": {"Fr": {"Vzz_1e21_V_per_m2": -17.1, "asymmetry": 0.0, "Vzz_axis": "along c"}, "Pt1": {"Vzz_1e21_V_per_m2": null}, "Pt2": {"Vzz_1e21_V_per_m2": null}, "Se": {"Vzz_1e21_V_per_m2": -11.1, "asymmetry": 0.47}}}, "ground_state": {"method": "r²SCAN+rVV10", "program": "dft", "energy_above_hull_meV_per_atom": 0, "magnetic_order": "none"}, "notes_on_the_results": {"notes": ["In 10²¹ V/m², Vzz comes out as +9.47 (asymmetry 0.00) at Pt1 and +13.0 (asymmetry 0.51) at Pt2. That isn't given as a value, since it's what is left of large parts that cancel, on which our codes have disagreed."]}, "run_times": {"this_property": ["r²SCAN+rVV10 single point with electric field gradients (12 atoms, 5×5×5 k-mesh): 89 s on 4 vCPUs (Intel Xeon)."]}}